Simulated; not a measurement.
{"formula": "RaPbTeO6", "space_group": "P312", "property": "orbital make-up of the electronic states", "method": {"name": "r²SCAN, with Löwdin's projections of the states", "program": "our DFT code", "known_error": "In our tests on 61 crystals, our DFT code and VASP agreed within 0.05 eV on a centre and 1 point on a share nine times in ten, but another choice of orbitals often changes a share by 10 to 60% of itself, and typically moves a centre by 0.1 eV, or by 0.3 for an early metal's d and 0.7 for a metal's p."}, "notes": ["Our DFT code projects the states on free atoms' orbitals, made orthogonal by Löwdin's method, and our own script averages over energy, so counts and shares are approximate.", "A shell's centre is the mean energy of the middle 80% of its filled states, over all its element's atoms, and its marks are the means around their 10% and 90% points. Its count includes its share of the bonds, so a formally empty shell has one too.", "What a shell has below the lowest energy that is counted, as in the 2s bands of N, O and F, is left out, so its count can be short.", "Energies are from the valence-band top, and states are counted down to −12 eV, or −17 for Pb 6s and Te 5s. A shell may have gaps between its marks, so its centre is a mean and needn't be a level. Weight in a distant band can pull a mark far out, and the centre too.", "The shares of the highest filled and the lowest empty state are means over any states that are degenerate with them. Those within 0.3 eV can differ, since a flatter band nearby can outweigh that state.", "The rest of the states lies in shells that aren't named, such as most elements' outer s, or in no orbital, as between the atoms. Most metals' empty p shells aren't projected on, so their neighbours' counts and shares take in part of that weight.", "The empty d shell of Ra is projected on for the shares, and not for the counts.", "The d shell of Ra is wide enough to take in part of the neighbours' states, so its weight in the filled states can be too high.", "These states are calculated without spin–orbit coupling, which would split Pb 6p and Te 5p.", "The remaining notes are on the crystal's structure and ground state.", "Nearly all the compounds of Ra from which the hull is built are copies of like elements' compounds, so a missing competing phase is likelier than usual.", "The gap in r²SCAN is typically 20 to 30% too narrow, by our tests."], "values": {"filled_shells": {"Pb 6s": {"electrons_per_atom": 0.9, "centre_eV": -6.64, "lower_mark_eV": -9.0, "upper_mark_eV": -5.9}, "Pb 6p": {"electrons_per_atom": 0.9, "centre_eV": -3.17, "lower_mark_eV": -5.2, "upper_mark_eV": -1.6}, "Te 5s": {"electrons_per_atom": 0.7, "centre_eV": -9.03, "lower_mark_eV": -9.7, "upper_mark_eV": -7.3}, "Te 5p": {"electrons_per_atom": 1.2, "centre_eV": -4.57, "lower_mark_eV": -5.1, "upper_mark_eV": -3.9}, "O 2p": {"electrons_per_atom": 5.0, "centre_eV": -1.84, "lower_mark_eV": -5.4, "upper_mark_eV": -0.3}}, "shares_within_0.3_eV_of_the_valence_band_top_percent": {"O 2p": 96, "Ra 6d": 1, "the rest": 3}, "shares_within_0.3_eV_of_the_conduction_band_bottom_percent": {"O 2p": 37, "Pb 6s": 23, "Te 5s": 6, "the rest": 33}, "shares_of_the_highest_filled_state_percent": {"O 2p": 96, "the rest": 4}, "shares_of_the_lowest_empty_state_percent": {"O 2p": 33, "Pb 6s": 22, "Te 5s": 6, "the rest": 39}}, "structure": {"cell": {"a": 5.515, "c": 5.913}, "sites": [["Ra", "1a", 0, 0, 0], ["Pb", "1d", "1/3", "2/3", 0.5], ["Te", "1f", "2/3", "1/3", 0.5], ["O", "6l", 0.3988, 0.0317, 0.6919]], "relaxed_in": "r²SCAN", "starting_structure": "a guess, made by putting other elements into another crystal's structure, with its cell estimated from like compounds, by learned potentials and a fit to DFT's volumes"}, "ground_state": {"method": "r²SCAN", "program": "our DFT code", "energy_above_hull_meV_per_atom": 0, "magnetic_order": "none"}, "run_times": {"this_property": ["Our DFT code, r²SCAN single point with density of states, 2 runs (9 atoms, 180 k-points, 1,440-point k-mesh for the density of states): 17 to 29 s each on 16 vCPUs (Intel Xeon).", "Of these, the runs added for the analysis of the shells (methods run: r²SCAN) used 7.7 vCPU-minutes.", "Of these, the runs added for the analysis of the band edges (methods run: r²SCAN) used 4.5 vCPU-minutes.", "A calculation may also rest on runs that weren't added for it."]}}